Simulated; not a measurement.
{"subject": "Diffusion of Cl along the coincidence interface of Rh(111) with two sheets of graphene", "series": ["Solutes and the host's own atoms diffusing along the coincidence interface of Rh(111) with two sheets of graphene, in which the moving element changes", "Diffusion of Cl along interfaces of Rh (fcc), in which the liner or cap changes"], "method": "Plane-wave PAW r²SCAN+rVV10, at a cutoff of 450 eV, with no spin–orbit coupling, zero-point energy, tunnelling or entropy. The periodic cell has 155 sites and one defect, 9.7 Å from its images. Its size is fixed, as are the atoms at its second interface, 15.8 Å away through the Rh and 6.4 Å on the other side. The sheets were kept from sliding as a whole. The perfect crystal's cell has 108 sites, and meshes that are about as dense. A learned potential proposed the defect's forms and the hops between them, some of several atoms at once, from 4.5 Å into the Rh, where heights are negative, to 1.0 Å beyond the interface. The guest wasn't tried on the sites of the C or inside that, where it may lie lower. An optimiser of ours then relaxed on r²SCAN+rVV10's forces the forms that might be lowest, and the forms and saddles of the lowest routes, aiming at 0.03 eV/Å, on 6 k-points and with a Gaussian smearing of 0.25 eV. Those runs had no spin. Hops in which atoms pass from site to site in a ring round the cell were left out. Each relaxed hop was traced from end to end, in steps that move no atom by more than about 1 Å, so a short one may have no points but its ends and its top. No frequencies were calculated. Each energy is a single point on 35 k-points, with a search for lower electronic states, extrapolated from a smearing of 0.15 eV. There the program solves a few k-points and interpolates to the rest, and the search's trials take a coarser mesh. The other methods are such single points on r²SCAN+rVV10's deciding structures, on 35 k-points, scaled to their own volume of Rh: rev-vdW-DF2 (390 eV, lengths × 1.0064) and RPBE+D4 (390 eV, lengths × 0.995). Lengths, charges and moments are r²SCAN+rVV10's. A route is a chain of hops that carries Cl on without end, at least partly along the named direction, and its migration barrier is its highest point over that defect's lowest form. A guest and its vacancy or extra atom travel together, within about half the cell's width, so routes on which they part are left out. Each activation energy counts from the lowest state in its own cell, so where the interface binds the mover it can have a higher one than the crystal and still carry more. An activation energy adds the cost of forming that defect from the lowest state of Cl in the same cell, with the host's atoms taken from or given to the perfect crystal.", "known_errors": "In random cases without a gap, a second search, twice as hard and on another potential, changed the easiest direction's value by 0.03 eV on average (2% of the mean value), and by over 0.1 eV in 4 of 32, and the other direction's by 0.02 eV on average (1% of the mean value), and by over 0.1 eV in 3 of 32. In tests, mostly of metals' grain boundaries, a new search in a cell of about twice the area changed the easiest direction's value by 0.15 eV on average (8% of the mean value), and by over 0.1 eV in 7 of 12, and the other direction's by 0.13 eV on average (6% of the mean value), and by over 0.1 eV in 3 of 11. One ordered boundary or interface at 0 K isn't a real one, which is more disordered and has many routes.", "lab_check": "This sort missed its lab check, of activation energies along wires' interfaces. Differences between liners or caps were off by 0.39 eV, or 128% of their measured size. Real liners and caps are often amorphous, and ours are crystals.", "clean_interface": {"method": "r²SCAN+rVV10", "surface_cells_of_wire_and_partner": [13, 16], "angle_between_their_shortest_lattice_vectors_deg": 13.9, "wire_strain_percent": 0, "partner_principal_strains_percent": [-1.6, -1.6], "wire_thickness_A": 15.8, "partner_thickness_A": 6.4, "wire_atoms_in_a_full_layer": 13, "wire_atoms_added_at_the_interface": 0, "wires_outer_layers": [{"atoms": 13, "spacing_from_the_partners_first_layer_A": 3.16}], "pairs_across_the_interface": {"Rh-C": {"shortest_A": 2.91}}, "work_of_separation_J_m2": 0.61, "work_of_parting_one_layer_within_the_wire_J_m2": 5.23, "found_by": "learned potentials' searches over translations and the number of the wire's atoms, with the lowest forms relaxed in r²SCAN+rVV10. The orientation and termination were chosen, and the interface was kept sharp."}, "doubts": ["Some of these results are doubtful; see the notes after them."], "in_the_perfect_crystal": [{"defect": "Cl on a site", "searched": {"PET-MAD": {"starts": 5, "forms": 1}, "r²SCAN+rVV10": {"forms": 1}}, "forms": [{"form": "A", "Cl": {"neighbours_A": {"Rh": [2.4, 2.41, 2.42, 2.42]}, "next_atom_beyond_those_A": 2.76, "Voronoi_volume_A3": 14.0, "from_the_nearest_Rh_site_A": 0.5, "Bader_charge_e": -0.4}, "over_the_lowest_form_eV": {"r²SCAN+rVV10": 0.0}}], "lowest_form_over_the_lowest_state_of_Cl_here_eV": {"r²SCAN+rVV10": 0.0, "rev-vdW-DF2": 0.0, "RPBE+D4": 0.0}}, {"defect": "Cl in place of Rh, with one Rh vacancy", "searched": {"PET-MAD": {"starts": 20, "forms": 5, "paths": 13}, "r²SCAN+rVV10": {"forms": 2, "paths": 1, "further_tops_looked_at": 1}}, "forms": [{"form": "A", "Cl": {"neighbours_A": {"Rh": [2.35, 2.35, 2.35, 2.35]}, "next_atom_beyond_those_A": 3.03, "Voronoi_volume_A3": 16.8, "from_the_nearest_Rh_site_A": 1.33, "Bader_charge_e": -0.41}, "emptiest_Rh_site_before_it_was_emptied": {"neighbours_A": {"Rh": [2.68, 2.68, 2.68, 2.68, 2.68, 2.68, 2.68, 2.68, 2.68, 2.68, 2.68, 2.68]}, "next_atom_beyond_those_A": 3.79, "Voronoi_volume_A3": 13.6}, "nearest_atom_to_that_site_now_A": 1.34, "Cl_to_that_A": 1.34, "over_the_lowest_form_eV": {"r²SCAN+rVV10": 0.0}}, {"form": "B", "Cl": {"neighbours_A": {"Rh": [2.41, 2.41, 2.42, 2.43]}, "next_atom_beyond_those_A": 2.74, "Voronoi_volume_A3": 14.1, "from_the_nearest_Rh_site_A": 0.52, "Bader_charge_e": -0.4}, "emptiest_Rh_site_before_it_was_emptied": {"neighbours_A": {"Rh": [2.68, 2.68, 2.68, 2.68, 2.68, 2.68, 2.68, 2.68, 2.68, 2.68, 2.68, 2.68]}, "next_atom_beyond_those_A": 3.79, "Voronoi_volume_A3": 13.6}, "nearest_atom_to_that_site_now_A": 2.58, "Cl_to_that_A": 4.21, "over_the_lowest_form_eV": {"r²SCAN+rVV10": 1.25}}], "lowest_form_over_the_lowest_state_of_Cl_here_eV": {"r²SCAN+rVV10": 0.6, "rev-vdW-DF2": 0.68, "RPBE+D4": 1.34}, "main_hops": [{"hop": 1, "between_forms": ["A", "B"], "atoms_that_move_A": [["Rh", 2.56], ["Cl", 1.02]], "Cl_at_the_top": {"neighbours_A": {"Rh": [2.34, 2.36, 2.37, 2.39, 2.44]}, "next_atom_beyond_those_A": 2.97, "Voronoi_volume_A3": 15.0, "Bader_charge_e": -0.4}, "top_over_its_two_ends_eV": {"r²SCAN+rVV10": [2.37, 1.12]}, "top_over_the_lowest_form_eV": {"r²SCAN+rVV10": 2.37}}], "lowest_route_in_any_direction": {"hops_in_a_repeat": 4, "repeat_A": 2.67, "highest_hop": 1, "migration_barrier_eV": {"r²SCAN+rVV10": 2.37, "rev-vdW-DF2": 2.27, "RPBE+D4": 2.51}}}, {"defect": "Cl as an interstitial, or on a site beside an interstitial Rh atom", "not_calculated": "The learned potential put this defect's forms, and any routes that it found, over 1 eV above another's."}], "at_the_interface": [{"defect": "Cl on a site", "searched": {"PET-MAD": {"starts": 26, "forms": 11}, "r²SCAN+rVV10": {"forms": 4}}, "forms": [{"form": "A", "Cl": {"height_A": -0.87, "neighbours_A": {"Rh": [2.35, 2.46, 2.69]}, "next_atom_beyond_those_A": 2.99, "Voronoi_volume_A3": 18.2, "from_the_nearest_Rh_site_A": 0.92, "Bader_charge_e": -0.48}, "over_the_lowest_form_eV": {"r²SCAN+rVV10": 0.0}}, {"form": "B", "Cl": {"height_A": -0.91, "neighbours_A": {"Rh": [2.35, 2.47, 2.63], "C": [2.88, 2.93]}, "next_atom_beyond_those_A": 3.05, "Voronoi_volume_A3": 18.3, "from_the_nearest_Rh_site_A": 0.86, "Bader_charge_e": -0.48}, "over_the_lowest_form_eV": {"r²SCAN+rVV10": 0.07}}], "lowest_form_over_the_lowest_state_of_Cl_here_eV": {"r²SCAN+rVV10": 0.0, "rev-vdW-DF2": 0.08, "RPBE+D4": 0.0}}, {"defect": "Cl in place of Rh, with one Rh vacancy", "searched": {"PET-MAD": {"starts": 240, "forms": 173, "paths": 237}, "r²SCAN+rVV10": {"forms": 10, "paths": 9, "further_tops_looked_at": 5}}, "forms": [{"form": "A", "Cl": {"height_A": -1.1, "neighbours_A": {"Rh": [2.41, 2.41]}, "next_atom_beyond_those_A": 2.71, "Voronoi_volume_A3": 21.6, "from_the_nearest_Rh_site_A": 1.42, "Bader_charge_e": -0.5, "moment_muB": 0.01}, "emptiest_Rh_site_before_it_was_emptied": {"height_A": -1.59, "neighbours_A": {"Rh": [2.64, 2.65, 2.65, 2.67, 2.68, 2.68, 2.68, 2.68, 2.68]}, "next_atom_beyond_those_A": 3.38, "Voronoi_volume_A3": 16.2}, "nearest_atom_to_that_site_now_A": 1.43, "Cl_to_that_A": 1.43, "over_the_lowest_form_eV": {"r²SCAN+rVV10": 0.0}}, {"form": "B", "Cl": {"height_A": -1.15, "neighbours_A": {"Rh": [2.41, 2.42, 2.65]}, "next_atom_beyond_those_A": 3.05, "Voronoi_volume_A3": 21.2, "from_the_nearest_Rh_site_A": 1.37, "Bader_charge_e": -0.49, "moment_muB": 0.01}, "emptiest_Rh_site_before_it_was_emptied": {"height_A": -1.58, "neighbours_A": {"Rh": [2.65, 2.65, 2.65, 2.67, 2.67, 2.68, 2.68, 2.69, 2.69]}, "next_atom_beyond_those_A": 3.15, "Voronoi_volume_A3": 15.9}, "nearest_atom_to_that_site_now_A": 1.44, "Cl_to_that_A": 1.44, "over_the_lowest_form_eV": {"r²SCAN+rVV10": 0.01}}, {"form": "C", "Cl": {"height_A": -1.15, "neighbours_A": {"Rh": [2.4, 2.43, 2.64]}, "next_atom_beyond_those_A": 3.0, "Voronoi_volume_A3": 21.3, "from_the_nearest_Rh_site_A": 1.36, "Bader_charge_e": -0.49, "moment_muB": 0.01}, "emptiest_Rh_site_before_it_was_emptied": {"height_A": -1.58, "neighbours_A": {"Rh": [2.65, 2.65, 2.65, 2.67, 2.68, 2.68, 2.68, 2.69, 2.69]}, "next_atom_beyond_those_A": 3.15, "Voronoi_volume_A3": 15.9}, "nearest_atom_to_that_site_now_A": 1.45, "Cl_to_that_A": 1.45, "over_the_lowest_form_eV": {"r²SCAN+rVV10": 0.03}}, {"form": "D", "Cl": {"height_A": -1.13, "neighbours_A": {"Rh": [2.4, 2.42, 2.67]}, "next_atom_beyond_those_A": 2.99, "Voronoi_volume_A3": 21.6, "from_the_nearest_Rh_site_A": 1.38, "Bader_charge_e": -0.49, "moment_muB": 0.01}, "emptiest_Rh_site_before_it_was_emptied": {"height_A": -1.58, "neighbours_A": {"Rh": [2.65, 2.65, 2.65, 2.67, 2.67, 2.67, 2.67, 2.68, 2.69]}, "next_atom_beyond_those_A": 3.21, "Voronoi_volume_A3": 16.1}, "nearest_atom_to_that_site_now_A": 1.44, "Cl_to_that_A": 1.44, "over_the_lowest_form_eV": {"r²SCAN+rVV10": 0.04}}], "lowest_form_over_the_lowest_state_of_Cl_here_eV": {"r²SCAN+rVV10": 0.52, "rev-vdW-DF2": 0.63, "RPBE+D4": 0.81}, "main_hops": [{"hop": 1, "between_forms": ["A", "A"], "atoms_that_move_A": [["Rh", 2.68], ["Cl", 1.39]], "Cl_at_the_top": {"height_A": -0.88, "neighbours_A": {"Rh": [2.35, 2.41, 2.42]}, "next_atom_beyond_those_A": 2.8, "Voronoi_volume_A3": 17.0, "Bader_charge_e": -0.48, "moment_muB": 0.03}, "top_over_its_two_ends_eV": {"r²SCAN+rVV10": [1.31, 1.31]}, "top_over_the_lowest_form_eV": {"r²SCAN+rVV10": 1.31}}, {"hop": 2, "between_forms": ["one that isn't listed", "D"], "atoms_that_move_A": [["Rh", 2.68], ["Cl", 1.81]], "Cl_at_the_top": {"height_A": -0.87, "neighbours_A": {"Rh": [2.37, 2.39, 2.46, 2.7], "C": [2.87, 2.9]}, "next_atom_beyond_those_A": 3.12, "Voronoi_volume_A3": 16.9, "Bader_charge_e": -0.49, "moment_muB": 0.03}, "top_over_the_lowest_form_eV": {"r²SCAN+rVV10": 1.31}}, {"hop": 3, "between_forms": ["one that isn't listed", "one that isn't listed"], "atoms_that_move_A": [["Rh", 2.82], ["Cl", 0.83]], "Cl_at_the_top": {"height_A": -0.94, "neighbours_A": {"Rh": [2.33, 2.36, 2.59]}, "next_atom_beyond_those_A": 2.91, "Voronoi_volume_A3": 18.2, "Bader_charge_e": -0.49, "moment_muB": 0.02}, "top_over_the_lowest_form_eV": {"r²SCAN+rVV10": 1.36}}, {"hop": 4, "between_forms": ["D", "D"], "atoms_that_move_A": [["Rh", 2.84], ["Cl", 1.25]], "Cl_at_the_top": {"height_A": -0.94, "neighbours_A": {"Rh": [2.34, 2.36]}, "next_atom_beyond_those_A": 2.61, "Voronoi_volume_A3": 18.4, "Bader_charge_e": -0.49, "moment_muB": 0.02}, "top_over_its_two_ends_eV": {"r²SCAN+rVV10": [1.33, 1.33]}, "top_over_the_lowest_form_eV": {"r²SCAN+rVV10": 1.37}}], "lowest_route_along_[-101]": {"hops_in_a_repeat": 12, "repeat_A": {"[-101]": 6.7, "[1-21]": 6.96}, "highest_hop": 4, "migration_barrier_eV": {"r²SCAN+rVV10": 1.37, "rev-vdW-DF2": 1.33, "RPBE+D4": 1.44}}, "lowest_route_along_[1-21]": {"hops_in_a_repeat": 12, "repeat_A": {"[-101]": 6.7, "[1-21]": 6.96}, "highest_hop": 4, "migration_barrier_eV": {"r²SCAN+rVV10": 1.37, "rev-vdW-DF2": 1.33, "RPBE+D4": 1.44}}}, {"defect": "Cl as an interstitial, or on a site beside an interstitial Rh atom", "searched": {"PET-MAD": {"starts": 155, "forms": 48, "paths": 136}, "r²SCAN+rVV10": {"forms": 6, "paths": 5, "further_tops_looked_at": 1}}, "forms": [{"form": "A", "Cl": {"height_A": -0.22, "neighbours_A": {"Rh": [2.23, 2.23, 2.24], "C": [2.52, 2.73, 2.73, 2.74]}, "next_atom_beyond_those_A": 3.21, "Voronoi_volume_A3": 15.6, "from_the_nearest_Rh_site_A": 2.06, "Bader_charge_e": -0.39}, "over_the_lowest_form_eV": {"r²SCAN+rVV10": 0.0}}, {"form": "B", "Cl": {"height_A": -0.25, "neighbours_A": {"Rh": [2.22, 2.22, 2.23]}, "next_atom_beyond_those_A": 2.54, "Voronoi_volume_A3": 15.5, "from_the_nearest_Rh_site_A": 2.03, "Bader_charge_e": -0.39}, "over_the_lowest_form_eV": {"r²SCAN+rVV10": 0.21}}, {"form": "C", "Cl": {"height_A": -0.25, "neighbours_A": {"Rh": [2.21, 2.21, 2.24]}, "next_atom_beyond_those_A": 2.51, "Voronoi_volume_A3": 15.5, "from_the_nearest_Rh_site_A": 2.01, "Bader_charge_e": -0.37}, "over_the_lowest_form_eV": {"r²SCAN+rVV10": 0.33}}], "lowest_form_over_the_lowest_state_of_Cl_here_eV": {"r²SCAN+rVV10": 0.0, "rev-vdW-DF2": 0.0, "RPBE+D4": 0.01}, "main_hops": [{"hop": 1, "between_forms": ["one that isn't listed", "one that isn't listed"], "atoms_that_move_A": [["Cl", 1.51]], "Cl_at_the_top": {"height_A": -0.2, "neighbours_A": {"Rh": [2.18, 2.18]}, "next_atom_beyond_those_A": 2.53, "Voronoi_volume_A3": 16.0, "Bader_charge_e": -0.4}, "top_over_the_lowest_form_eV": {"r²SCAN+rVV10": 0.62}}, {"hop": 2, "between_forms": ["B", "one that isn't listed"], "atoms_that_move_A": [["Cl", 1.52]], "Cl_at_the_top": {"height_A": -0.21, "neighbours_A": {"Rh": [2.17, 2.18]}, "next_atom_beyond_those_A": 2.47, "Voronoi_volume_A3": 15.9, "Bader_charge_e": -0.4}, "top_over_the_lowest_form_eV": {"r²SCAN+rVV10": 0.68}}, {"hop": 3, "between_forms": ["one that isn't listed", "one that isn't listed"], "atoms_that_move_A": [["Cl", 1.47]], "Cl_at_the_top": {"height_A": -0.22, "neighbours_A": {"Rh": [2.17, 2.18]}, "next_atom_beyond_those_A": 2.61, "Voronoi_volume_A3": 15.7, "Bader_charge_e": -0.39}, "top_over_the_lowest_form_eV": {"r²SCAN+rVV10": 0.7}}, {"hop": 4, "between_forms": ["C", "B"], "atoms_that_move_A": [["Cl", 1.58]], "Cl_at_the_top": {"height_A": -0.21, "neighbours_A": {"Rh": [2.16, 2.19]}, "next_atom_beyond_those_A": 2.48, "Voronoi_volume_A3": 15.8, "Bader_charge_e": -0.39}, "top_over_its_two_ends_eV": {"r²SCAN+rVV10": [0.37, 0.49]}, "top_over_the_lowest_form_eV": {"r²SCAN+rVV10": 0.7}}], "lowest_route_along_[-101]": {"hops_in_a_repeat": 10, "repeat_A": {"[-101]": 9.37, "[1-21]": 2.32}, "highest_hop": 4, "migration_barrier_eV": {"r²SCAN+rVV10": 0.7, "rev-vdW-DF2": 0.64, "RPBE+D4": 0.74}}, "lowest_route_along_[1-21]": {"hops_in_a_repeat": 10, "repeat_A": {"[-101]": 9.37, "[1-21]": 2.32}, "highest_hop": 4, "migration_barrier_eV": {"r²SCAN+rVV10": 0.7, "rev-vdW-DF2": 0.64, "RPBE+D4": 0.74}}}], "result": {"in the perfect crystal": {"carried_in_r²SCAN+rVV10_by": "Cl in place of Rh, with one Rh vacancy", "activation_energy_eV": {"r²SCAN+rVV10": 2.97, "rev-vdW-DF2": 2.95, "RPBE+D4": 3.85}}, "along [-101]": {"carried_in_r²SCAN+rVV10_by": "Cl as an interstitial, or on a site beside an interstitial Rh atom", "activation_energy_eV": {"r²SCAN+rVV10": 0.7, "rev-vdW-DF2": 0.64, "RPBE+D4": 0.76}}, "along [1-21]": {"carried_in_r²SCAN+rVV10_by": "Cl as an interstitial, or on a site beside an interstitial Rh atom", "activation_energy_eV": {"r²SCAN+rVV10": 0.7, "rev-vdW-DF2": 0.64, "RPBE+D4": 0.76}}, "segregation_energy_eV_negative_if_bound": {"r²SCAN+rVV10": -2.95, "rev-vdW-DF2": -2.84, "RPBE+D4": -2.94}, "easiest_top_over_the_lowest_state_in_the_perfect_crystal_eV": {"r²SCAN+rVV10": -2.25, "rev-vdW-DF2": -2.2, "RPBE+D4": -2.18}, "easiest_direction_less_the_perfect_crystal_eV": {"r²SCAN+rVV10": -2.26, "rev-vdW-DF2": -2.31, "RPBE+D4": -3.09}, "agreement": "The methods agree on the sign. In r²SCAN+rVV10, rev-vdW-DF2 and RPBE+D4 the activation energy is lower along the interface. They span 0.83 eV, or 27% of the largest.", "with_the_segregation_energy_counted": {"about": "That difference plus the segregation energy is the change in the activation energy of the flux of Cl, while it's dilute and in equilibrium with the perfect crystal. A strongly bound one soon fills its sites, and then gains less.", "easiest_direction_less_the_perfect_crystal_eV": {"r²SCAN+rVV10": -5.21, "rev-vdW-DF2": -5.15, "RPBE+D4": -6.03}, "agreement": "The methods agree on the sign. In r²SCAN+rVV10, rev-vdW-DF2 and RPBE+D4 that flux has a lower activation energy along the interface. They span 0.88 eV, or 15% of the largest."}, "log10_rates": {"about": "The common logarithm of (kT/h) exp(−E/kT), per second, with that activation energy as E. The prefactor is assumed, and entropies and correlation are left out, so it may be off by a few powers of ten.", "at_100_C": {"easiest direction": {"r²SCAN+rVV10": 3.4, "rev-vdW-DF2": 4.2, "RPBE+D4": 2.6, "spread": 1.6}, "perfect crystal": {"r²SCAN+rVV10": -27.2, "rev-vdW-DF2": -27.0, "RPBE+D4": -39.1, "spread": 12.1}}, "at_400_C": {"easiest direction": {"r²SCAN+rVV10": 7.9, "rev-vdW-DF2": 8.4, "RPBE+D4": 7.5, "spread": 0.9}, "perfect crystal": {"r²SCAN+rVV10": -9.1, "rev-vdW-DF2": -8.9, "RPBE+D4": -15.7, "spread": 6.8}}}}, "structures": {"of": "Cl as an interstitial, or on a site beside an interstitial Rh atom, at the interface, relaxed in r²SCAN+rVV10", "cell_A": [[9.3746, 2.3196, 0.0], [-6.6962, 6.9589, 0.0], [0.0, 0.0, 22.1977]], "interface_at_z_A": 11.1, "symbols": "C C C C C C C C C C C C C C C C C C C C C C C C C C C C C C C C Rh Rh Rh Rh Rh Rh Rh Rh Rh Rh Rh Rh Rh C C C C C C C C C C C C C C C C C C C C C C C C C C C C C C C C Rh Rh Rh Rh Rh Rh Rh Rh Rh Rh Rh Rh Rh Rh Rh Rh Rh Rh Rh Rh Rh Rh Rh Rh Rh Rh Rh Rh Rh Rh Rh Rh Rh Rh Rh Rh Rh Rh Rh Rh Rh Rh Rh Rh Rh Rh Rh Rh Rh Rh Rh Rh Rh Rh Rh Rh Rh Rh Rh Rh Rh Rh Rh Rh Rh Rh Rh Rh Rh Rh Rh Rh Rh Rh Rh Rh Rh Rh Cl", "lowest_form_A": [[2.35, 0.58, 16.37], [3.34, 1.57, 16.11], [-2.7, 5.8, 16.1], [-1.7, 6.78, 16.35], [4.68, 1.19, 16.09], [5.68, 2.14, 15.91], [-1.03, 4.07, 16.09], [-0.01, 5.02, 16.35], [-0.35, 6.39, 16.39], [0.67, 7.37, 16.35], [7.01, 1.77, 16.1], [8.01, 2.73, 16.09], [0.66, 2.35, 16.37], [1.67, 3.3, 16.09], [1.34, 4.65, 16.1], [2.34, 5.62, 15.91], [2.01, 6.96, 16.09], [3.01, 7.92, 16.11], [9.35, 2.32, 16.37], [0.99, 0.98, 16.42], [3.0, 2.91, 15.91], [4.0, 3.87, 15.66], [3.66, 5.23, 15.66], [4.67, 6.2, 15.66], [4.34, 7.55, 15.91], [-4.03, 6.18, 16.09], [5.35, 3.48, 15.66], [6.36, 4.46, 15.66], [-3.36, 3.5, 15.66], [-2.36, 4.46, 15.91], [7.68, 4.08, 15.91], [-0.7, 2.72, 16.11], [9.03, 2.5, 18.63], [-1.7, 2.51, 18.7], [-3.03, 4.83, 18.7], [-4.35, 7.18, 18.63], [0.97, 2.53, 18.63], [-0.33, 4.84, 18.62], [-1.7, 7.15, 18.62], [3.67, 2.55, 18.7], [2.35, 4.85, 18.7], [0.98, 7.18, 18.62], [6.33, 2.54, 18.7], [5.01, 4.84, 18.72], [3.69, 7.16, 18.7], [2.33, 0.58, 12.81], [-3.04, 7.16, 12.97], [-2.7, 5.8, 13.01], [-1.37, 5.41, 13.22], [4.66, 1.17, 13.02], [-0.7, 7.75, 13.23], [-1.03, 4.07, 13.01], [0.31, 3.68, 12.97], [-0.36, 6.38, 13.4], [0.99, 6.0, 13.23], [7.0, 1.75, 13.01], [1.65, 8.32, 12.97], [0.64, 2.33, 12.81], [1.99, 1.94, 12.78], [1.32, 4.65, 13.01], [2.65, 4.26, 12.75], [1.99, 6.96, 13.02], [3.32, 6.58, 12.76], [9.35, 2.32, 12.81], [-5.38, 6.58, 12.78], [2.99, 2.9, 12.72], [4.33, 2.51, 12.76], [3.65, 5.23, 12.65], [5.0, 4.84, 12.55], [-5.05, 5.23, 12.72], [-3.7, 4.84, 12.75], [5.34, 3.48, 12.65], [6.67, 3.09, 12.75], [-3.37, 3.49, 12.65], [-2.03, 3.11, 12.75], [-1.7, 1.74, 12.72], [-0.36, 1.36, 12.78], [-5.71, 6.4, 20.82], [-0.34, 1.75, 20.82], [-1.68, 4.08, 20.82], [-3.03, 6.4, 20.81], [2.32, 1.75, 20.82], [0.98, 4.06, 20.81], [-0.35, 6.39, 20.81], [5.01, 1.74, 20.82], [3.66, 4.06, 20.83], [2.32, 6.4, 20.82], [1.0, 8.71, 20.81], [6.36, 4.07, 20.83], [5.01, 6.4, 20.83], [-4.36, 5.62, 0.77], [0.99, 0.98, 0.77], [-0.35, 3.3, 0.78], [-1.69, 5.62, 0.77], [3.67, 0.98, 0.78], [2.33, 3.3, 0.77], [0.99, 5.62, 0.77], [-0.35, 7.94, 0.77], [5.01, 3.3, 0.77], [3.67, 5.62, 0.77], [2.33, 7.93, 0.78], [7.68, 3.3, 0.77], [-3.03, 3.3, 0.77], [-3.02, 4.85, 2.95], [-4.36, 7.17, 2.95], [0.98, 2.53, 2.95], [-0.35, 4.84, 2.95], [-1.69, 7.17, 2.95], [3.67, 2.53, 2.96], [2.32, 4.84, 2.95], [0.99, 7.16, 2.95], [6.35, 2.52, 2.95], [5.01, 4.84, 2.95], [3.67, 7.16, 2.96], [9.03, 2.52, 2.95], [-1.69, 2.52, 2.96], [-1.69, 4.06, 5.14], [-3.03, 6.4, 5.13], [2.31, 1.77, 5.12], [0.99, 4.07, 5.13], [-0.35, 6.39, 5.13], [5.0, 1.76, 5.14], [3.67, 4.08, 5.14], [2.34, 6.4, 5.14], [0.99, 8.71, 5.13], [6.34, 4.07, 5.14], [5.01, 6.39, 5.14], [-5.69, 6.4, 5.12], [-0.36, 1.73, 5.12], [-0.35, 3.29, 7.28], [-1.69, 5.61, 7.26], [3.66, 0.98, 7.28], [2.33, 3.3, 7.3], [0.99, 5.62, 7.27], [-0.36, 7.94, 7.27], [5.0, 3.3, 7.31], [3.67, 5.62, 7.31], [2.34, 7.94, 7.28], [7.68, 3.3, 7.3], [-3.03, 3.3, 7.31], [-4.36, 5.62, 7.3], [0.99, 0.98, 7.28], [0.99, 2.5, 9.44], [-0.34, 4.72, 9.39], [-1.8, 7.22, 9.39], [3.65, 2.53, 9.45], [2.36, 4.83, 9.45], [1.09, 7.23, 9.39], [6.34, 2.56, 9.45], [5.01, 4.84, 9.47], [3.68, 7.17, 9.45], [9.04, 2.54, 9.44], [-1.69, 2.5, 9.45], [-3.06, 4.82, 9.45], [-4.39, 7.17, 9.44], [-0.35, 6.39, 10.88]], "top_of_the_easiest_route_A": [[2.35, 0.58, 16.37], [3.34, 1.57, 16.11], [-2.7, 5.8, 16.1], [-1.7, 6.78, 16.35], [4.68, 1.19, 16.09], [5.68, 2.14, 15.91], [-1.03, 4.07, 16.09], [-0.01, 5.02, 16.35], [-0.35, 6.39, 16.39], [0.67, 7.37, 16.35], [7.01, 1.77, 16.1], [8.01, 2.73, 16.09], [0.66, 2.35, 16.37], [1.67, 3.3, 16.09], [1.34, 4.65, 16.1], [2.34, 5.62, 15.91], [2.01, 6.96, 16.09], [3.01, 7.92, 16.11], [9.35, 2.32, 16.37], [0.99, 0.98, 16.42], [3.0, 2.91, 15.91], [4.0, 3.87, 15.66], [3.66, 5.23, 15.66], [4.67, 6.2, 15.66], [4.34, 7.55, 15.91], [-4.03, 6.18, 16.09], [5.35, 3.48, 15.66], [6.36, 4.46, 15.66], [-3.36, 3.5, 15.66], [-2.36, 4.46, 15.91], [7.68, 4.08, 15.91], [-0.7, 2.72, 16.11], [9.03, 2.5, 18.63], [-1.7, 2.51, 18.7], [-3.03, 4.83, 18.7], [-4.35, 7.18, 18.63], [0.97, 2.53, 18.63], [-0.33, 4.84, 18.62], [-1.7, 7.15, 18.62], [3.67, 2.55, 18.7], [2.35, 4.85, 18.7], [0.98, 7.18, 18.62], [6.33, 2.54, 18.7], [5.01, 4.84, 18.72], [3.69, 7.16, 18.7], [2.33, 0.6, 12.8], [-3.03, 7.17, 12.82], [-2.69, 5.81, 12.84], [-1.36, 5.43, 13.06], [4.67, 1.17, 12.81], [-0.68, 7.74, 12.94], [-1.02, 4.07, 13.06], [0.32, 3.68, 13.24], [-0.35, 6.4, 13.17], [1.0, 6.02, 13.28], [7.01, 1.76, 12.85], [1.66, 8.32, 12.9], [0.65, 2.33, 13.03], [1.99, 1.95, 12.93], [1.34, 4.65, 13.32], [2.66, 4.27, 13.03], [1.99, 6.97, 13.04], [3.32, 6.59, 12.84], [9.36, 2.33, 12.82], [-5.37, 6.59, 12.78], [2.99, 2.92, 12.88], [4.33, 2.53, 12.72], [3.66, 5.23, 12.8], [5.0, 4.85, 12.6], [-5.04, 5.23, 12.71], [-3.7, 4.85, 12.69], [5.34, 3.49, 12.63], [6.68, 3.1, 12.68], [-3.36, 3.5, 12.64], [-2.02, 3.12, 12.78], [-1.69, 1.76, 12.75], [-0.35, 1.37, 12.87], [-5.71, 6.41, 20.82], [-0.34, 1.76, 20.82], [-1.68, 4.08, 20.81], [-3.04, 6.41, 20.8], [2.32, 1.75, 20.82], [0.98, 4.06, 20.81], [-0.35, 6.4, 20.8], [5.0, 1.74, 20.81], [3.66, 4.07, 20.82], [2.31, 6.4, 20.81], [1.0, 8.72, 20.8], [6.36, 4.07, 20.82], [5.0, 6.41, 20.82], [-4.37, 5.62, 0.76], [0.98, 0.98, 0.77], [-0.36, 3.31, 0.77], [-1.7, 5.63, 0.76], [3.67, 0.99, 0.77], [2.32, 3.31, 0.77], [0.98, 5.63, 0.76], [-0.36, 7.95, 0.76], [5.0, 3.31, 0.77], [3.66, 5.62, 0.77], [2.32, 7.94, 0.77], [7.68, 3.3, 0.77], [-3.04, 3.31, 0.77], [-3.03, 4.86, 2.93], [-4.39, 7.18, 2.94], [0.97, 2.54, 2.95], [-0.36, 4.86, 2.94], [-1.7, 7.18, 2.94], [3.65, 2.54, 2.95], [2.31, 4.86, 2.95], [0.98, 7.18, 2.94], [6.34, 2.53, 2.95], [5.0, 4.86, 2.94], [3.66, 7.18, 2.94], [9.01, 2.54, 2.95], [-1.7, 2.53, 2.95], [-1.71, 4.09, 5.12], [-3.07, 6.42, 5.1], [2.31, 1.77, 5.13], [0.98, 4.09, 5.12], [-0.38, 6.42, 5.12], [4.99, 1.77, 5.13], [3.66, 4.09, 5.12], [2.33, 6.41, 5.12], [0.97, 8.72, 5.13], [6.33, 4.09, 5.13], [5.01, 6.42, 5.1], [-5.73, 6.41, 5.13], [-0.37, 1.76, 5.13], [-0.37, 3.3, 7.25], [-1.74, 5.66, 7.24], [3.64, 1.0, 7.28], [2.32, 3.31, 7.26], [0.97, 5.64, 7.23], [-0.37, 7.95, 7.3], [4.99, 3.32, 7.3], [3.68, 5.65, 7.25], [2.3, 7.95, 7.3], [7.66, 3.31, 7.29], [-3.04, 3.32, 7.28], [-4.39, 5.64, 7.27], [0.96, 1.01, 7.3], [0.97, 2.52, 9.43], [-0.55, 4.84, 9.3], [-1.75, 7.19, 9.42], [3.67, 2.52, 9.44], [2.46, 4.86, 9.33], [0.96, 7.19, 9.44], [6.33, 2.52, 9.45], [5.02, 4.86, 9.44], [3.66, 7.2, 9.43], [9.0, 2.53, 9.45], [-1.72, 2.5, 9.44], [-3.1, 4.88, 9.43], [-4.39, 7.2, 9.44], [0.92, 4.9, 10.88]]}, "notes_on_the_results": {"doubts": ["For Cl on a site, at the interface: in RPBE+D4, the program warns that its dispersion energy in the cell without the defect may not compare with other structures'.", "For Cl on a site, at the interface: in RPBE+D4, the program warns that its dispersion energy at its lowest form may not compare with other structures'.", "For Cl in place of Rh, with one Rh vacancy, at the interface: in RPBE+D4, the program warns that its dispersion energy in the cell without the defect may not compare with other structures'.", "For Cl in place of Rh, with one Rh vacancy, at the interface: in RPBE+D4, the program warns that its dispersion energy at its lowest form may not compare with other structures'.", "For Cl in place of Rh, with one Rh vacancy, at the interface: in RPBE+D4, the program warns that its dispersion energy at its highest point along [-101] may not compare with other structures'.", "For Cl in place of Rh, with one Rh vacancy, at the interface: in RPBE+D4, the program warns that its dispersion energy at its highest point along [1-21] may not compare with other structures'.", "For Cl as an interstitial, or on a site beside an interstitial Rh atom, at the interface: in RPBE+D4, the program warns that its dispersion energy in the cell without the defect may not compare with other structures'.", "For Cl as an interstitial, or on a site beside an interstitial Rh atom, at the interface: in RPBE+D4, the program warns that its dispersion energy at its lowest form may not compare with other structures'.", "For Cl as an interstitial, or on a site beside an interstitial Rh atom, at the interface: in RPBE+D4, the program warns that its dispersion energy at its highest point along [-101] may not compare with other structures'.", "For Cl as an interstitial, or on a site beside an interstitial Rh atom, at the interface: in RPBE+D4, the program warns that its dispersion energy at its highest point along [1-21] may not compare with other structures'."]}, "run_times": ["r²SCAN+rVV10 stresses of the perfect crystal, for its lattice, in the DFT code (1 atoms): 10 s on 16 vCPUs (AMD EPYC).", "search for forms and paths on the learned potential PET-MAD, 19 runs (107 to 156 atoms): 2 to 1,103 s each on 8 vCPUs (AMD EPYC, Intel Xeon).", "search for forms and paths on the learned potential PET-MAD, 2 runs (154 to 156 atoms): 2,755 to 3,304 s each on 16 vCPUs (AMD EPYC, Intel Xeon).", "force constants on the learned potential PET-MAD, from which DFT's optimiser starts, 14 runs (154 to 156 atoms): 45 to 279 s each on 8 vCPUs (AMD EPYC, Intel Xeon).", "r²SCAN+rVV10 relaxations of forms, paths and saddles in the DFT code, 17 runs (154 to 156 atoms): 20 to 220 s each on one H100.", "r²SCAN+rVV10 single point, with a search for lower electronic states, in the DFT code, 21 runs (107 to 156 atoms): 34 to 113 s each on one H100.", "rev-vdW-DF2 stresses of the perfect crystal, for its lattice, in the DFT code (1 atoms): 8 s on 16 vCPUs (AMD EPYC).", "rev-vdW-DF2 single point, with a search for lower electronic states, in the DFT code, 9 runs (108 to 156 atoms): 22 to 31 s each on one H100.", "RPBE+D4 stresses of the perfect crystal, for its lattice, in the DFT code (1 atoms): 10 s on 16 vCPUs (AMD EPYC).", "RPBE+D4 single point, with a search for lower electronic states, in the DFT code, 9 runs (108 to 156 atoms): 20 to 34 s each on one H100.", "r²SCAN+rVV10 single point, with a search for lower electronic states, in the DFT code, 2 runs (108 to 155 atoms): 43 to 84 s each on one H200.", "rev-vdW-DF2 single point, with a search for lower electronic states, in the DFT code, 2 runs (108 to 155 atoms): 19 to 25 s each on one H200.", "RPBE+D4 single point, with a search for lower electronic states, in the DFT code, 2 runs (108 to 155 atoms): 17 to 18 s each on one H200.", "r²SCAN+rVV10 relaxations of forms, paths and saddles in the DFT code, 4 runs (107 to 108 atoms): 563 to 1,522 s each on 8 vCPUs (AMD EPYC 9755).", "rev-vdW-DF2 single point, with a search for lower electronic states, in the DFT code, 2 runs (107 atoms): 398 to 555 s each on 8 vCPUs (AMD EPYC 9755).", "RPBE+D4 single point, with a search for lower electronic states, in the DFT code, 2 runs (107 atoms): 331 to 427 s each on 8 vCPUs (AMD EPYC 9755)."]}